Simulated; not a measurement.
{"material": "perovskite BaZrO₃ with 2 Ca for Ba in 8 formula units, with its cations in a quasi-random order, stress-free", "wanted": "its energy against competing phases", "series": ["perovskite BaZrO₃ with n times 1 Ca for Ba, with its cations in a quasi-random order, stress-free: the share changes", "perovskite AZrO₃ with 2 Ca for A in 8 formula units, with its cations in a quasi-random order, stress-free: A changes", "perovskite BaMO₃ with 2 Ca for Ba in 8 formula units, with its cations in a quasi-random order, stress-free: M changes"], "method": "Plane-wave PAW DFT in VASP 6.6.1 (a patched build, r10), at 0 K and without spin, in a neutral periodic cell, Ba₆Ca₂Zr₈O₂₄. It has a cutoff of 600 eV, mostly the GW potentials, a correction for Pulay stress, and 8 k-points, moved a quarter of a step off Γ. Its cations' order is the one in that cell whose pair correlations are nearest to a random alloy's. The learned potential PET-MAD searched for distortions from 34 shaken starts, and PBEsol relaxed its lowest 3 minima and went on from the lowest. As the cell repeats, its added Ca atoms form endless rows of sites under 4 Å apart. Each functional relaxed the atoms and the lattice itself, and went on downhill wherever a vibration at Γ was unstable, alone or with a strain, whose stiffness was taken from the learned potential. So only distortions with this cell's period were tried. Each other phase has its own search and relaxations, in a cell and on a k-mesh of its own. HSE06's energies are for the r²SCAN+rVV10 structures, as PBEsol's on a fine k-mesh plus the hybrid's change from it on a coarse one.", "definitions": "A formula unit is that of the undoped host, BaZrO₃, with its share of any added or missing atoms. Energies have no zero-point or thermal part, and no surfaces. A cell's framework is the bonds of the cations on Zr's sites, up to 1.3 times each one's mean length. The cell counts as its phase while it keeps most of the ideal framework's bonds, gains few others, and keeps roughly its shape, so it may be tilted, distorted, or rebuilt around a dopant. Coordinations are Hoppe's effective ones. Other compounds of these elements, which weren't tried, may lie lower.", "known_errors": ["These energies have no check against measurements for such oxides.", "In four cases, finer k-meshes moved these energies by up to 1.5 meV per formula unit (6% of that difference), and HSE06's by up to 4 meV (1% of that one).", "A doped cell is one arrangement, and not an average over them. So the arrangement, and the cell's shape, can decide the sign of a change, and of a trend with the share.", "The learned potential slightly favours polar forms. Of the first 135 cells that were searched again from another seed, two ended lower, by 1 and 4 meV per formula unit. "], "a_formula_unit_could_split_into": {"perovskite BaZrO₃": 0.75, "perovskite CaZrO₃": 0.25}, "its energy over the compounds into which it could split, in meV per formula unit": {"r²SCAN+rVV10": 170.0, "PBEsol": 139.8, "LDA": 151.1, "HSE06": 154.9, "methods_agree_on_the_sign": "yes"}, "each_phase_in_r²SCAN+rVV10": {"perovskite": {"space_group": "Pmm2", "a_b_c_A": [4.154, 4.148, 4.161], "volume_per_formula_unit_A3": 71.7, "mean_bond_A_and_coordination": {"Ca": [2.597, 6.9], "Ba": [2.869, 10.1], "Zr": [2.101, 6.0]}, "framework's_bonds": {"ideal": 48, "lost": 0, "new": 0}, "largest_shift_from_an_ideal_site_A": 0.5, "HSE06_gap_eV": 4.95}, "perovskite BaZrO₃": {"space_group": "I4/mcm", "a_b_c_A": [4.192, 4.197, 4.192], "volume_per_formula_unit_A3": 73.77, "mean_bond_A_and_coordination": {"Ba": [2.96, 11.9], "Zr": [2.098, 6.0]}, "framework's_bonds": {"ideal": 24, "lost": 0, "new": 0}, "largest_shift_from_an_ideal_site_A": 0.1, "HSE06_gap_eV": 4.75}, "perovskite CaZrO₃": {"space_group": "Pnma", "a_b_c_A": [4.003, 4.003, 3.995], "volume_per_formula_unit_A3": 63.97, "mean_bond_A_and_coordination": {"Ca": [2.438, 6.3], "Zr": [2.098, 6.0]}, "framework's_bonds": {"ideal": 24, "lost": 0, "new": 0}, "largest_shift_from_an_ideal_site_A": 0.65, "HSE06_gap_eV": 5.68}}, "run_times": ["a search with the learned potential PET-MAD, 3 runs (20 to 40 atoms): 64 to 179 s each on 16 vCPUs (AMD EPYC, Intel Xeon).", "PBEsol relaxation in VASP, 5 runs (40 atoms): 402 to 1,258 s each on 32 vCPUs (AMD EPYC).", "PBEsol forces on displaced atoms in VASP, 5 runs (40 atoms): 1,602 to 2,576 s each on 32 vCPUs (AMD EPYC).", "r²SCAN+rVV10 relaxation in VASP, 2 runs (40 atoms): 792 to 1,881 s each on 32 vCPUs (AMD EPYC, Intel Xeon).", "PBEsol permittivity and Born charges by perturbation theory in VASP, 2 runs (40 atoms): 2,594 to 2,876 s each on 32 vCPUs (Intel Xeon).", "r²SCAN+rVV10 forces on displaced atoms in VASP, 5 runs (40 atoms): 862 to 1,421 s each on 32 vCPUs (AMD EPYC).", "r²SCAN+rVV10 relaxation under constant forces in VASP, 2 runs (40 atoms): 791 to 1,546 s each on 32 vCPUs (AMD EPYC, Intel Xeon).", "r²SCAN+rVV10 levels on a fine mesh in VASP (40 atoms): 982 s on 32 vCPUs (AMD EPYC).", "PBEsol relaxation under constant forces in VASP (40 atoms): 794 s on 32 vCPUs (AMD EPYC).", "PBEsol levels on a fine mesh in VASP, 2 runs (40 atoms): 570 to 701 s each on 32 vCPUs (AMD EPYC).", "LDA relaxation in VASP (40 atoms): 449 s on 32 vCPUs (AMD EPYC).", "LDA forces on displaced atoms in VASP (40 atoms): 1,034 s on 32 vCPUs (Intel Xeon).", "LDA permittivity and Born charges by perturbation theory in VASP (40 atoms): 2,592 s on 32 vCPUs (AMD EPYC).", "LDA relaxation under constant forces in VASP (40 atoms): 302 s on 32 vCPUs (Intel Xeon).", "LDA levels on a fine mesh in VASP (40 atoms): 445 s on 32 vCPUs (AMD EPYC).", "HSE06 single point in VASP, 3 runs (20 to 40 atoms): 317 to 1,180 s each on 32 vCPUs (AMD EPYC).", "dielectric-dependent hybrid single point in VASP (40 atoms): 926 s on 32 vCPUs (AMD EPYC).", "PBEsol relaxation in VASP, 6 runs (20 atoms): 86 to 1,376 s each on 16 vCPUs (AMD EPYC, Intel Xeon).", "PBEsol forces on displaced atoms in VASP, 3 runs (20 atoms): 560 to 1,087 s each on 16 vCPUs (AMD EPYC).", "r²SCAN+rVV10 relaxation in VASP, 3 runs (20 atoms): 686 to 1,271 s each on 16 vCPUs (AMD EPYC, Intel Xeon).", "PBEsol permittivity and Born charges by perturbation theory in VASP, 2 runs (20 atoms): 764 to 784 s each on 16 vCPUs (AMD EPYC).", "r²SCAN+rVV10 forces on displaced atoms in VASP, 4 runs (20 atoms): 710 to 1,099 s each on 16 vCPUs (AMD EPYC).", "LDA relaxation in VASP, 2 runs (20 atoms): 154 to 296 s each on 16 vCPUs (AMD EPYC).", "LDA forces on displaced atoms in VASP, 2 runs (20 atoms): 442 to 508 s each on 16 vCPUs (AMD EPYC).", "PBEsol levels on a fine mesh in VASP, 2 runs (20 atoms): 126 to 147 s each on 16 vCPUs (AMD EPYC, Intel Xeon)."]}